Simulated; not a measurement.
{"property": "how strain changes a point defect's energies", "host": "wurtzite AlN", "formula": "AlN", "defect": "Tc on a site of Al", "symbol": "Tc_Al", "method": "Plane-wave PAW DFT, in a supercell of 300 sites with one k-point at Γ, Gaussian smearing of 0.01 eV and no symmetry, at 0 K and without vibrations, dispersion or spin–orbit coupling. Each charge starts from its own lowest site, structure and spin, which a search of many sites, rebonded shapes and random moves had found in r²SCAN and HSE06, without strain. HSE06 relaxed the atoms to 0.005 eV/Å without strain, and to 0.01 at each strain of the series. DD-r²SCAN and r²SCAN each moved the atoms again, without strain. Each method has its own lattice and elastic constants, and its cutoff's middle is 510 eV in HSE06, 570 eV in DD-r²SCAN and 570 eV in r²SCAN. DD-r²SCAN is a dielectric-dependent global hybrid on r²SCAN, whose 23.6% of exact exchange is the inverse of r²SCAN's optical permittivity. G₀W₀ gives only the slope of the host's gap, on r²SCAN's orbitals and lattice and among 6×6×2 k-points, and warned that its gap or screening isn't converged. Each relaxed cell was searched for lower electronic states, with an open shell's net spin held. A strained one starts from the unstrained structure and magnetic order, so another form may come lower under strain. Dipoles come from the stress less the perfect supercell's, averaged over the defect's own symmetry. Charged formation energies have Kumagai and Oba's correction, with r²SCAN's static permittivity and its slope in the strain. Their dipoles take the band edge's own slope, in place of the program's estimated offset.", "known_error": "Against measurements, and as a share of their mean size, HSE06 missed the volumes of 12 dopants in Si, Ge, GaAs and diamond by 20% on average, the pressure shifts of 16 levels in Si, Ge, GaAs and InP by 19%, and the traceless dipoles of 6 defects in Si and diamond by 26%, with every clear sign right. Most of those levels' shifts are largely the band's own. No other host was checked, and so no oxide or nitride.", "definitions": "Strain and stress are positive in tension. The conventional cell's a lies along x and its b in the plane of x and y, and tensors are listed as xx, yy, zz, yz, xz and xy. The elastic dipole is minus the formation energy's slope in the strain, with the atoms' chemical potentials fixed. The relaxation volume is that energy's slope in the pressure, where 1 Å³ is 6.24 meV/GPa. It's the crystal's change of volume at a fixed number of sites. An atom's listed neighbours are only its nearest, and may leave out bonds that are over about a tenth longer. A charged defect's values depend on where its electrons go, and have the Fermi level tied to the valence band's top unless they name the conduction band. Where a strain splits either edge, dipoles and slopes take its mean, while the series takes the highest valence state and the lowest conduction one. Under biaxial strain the crystal is a film on the named plane with a free face, and under uniaxial stress a bar along the named direction with free sides, both by linear elasticity. Slopes are for the printed orientation under each equivalent plane or direction. The series takes at each sign the one that lowers the energy most, as if the defect could turn. Each charge is oriented and turned by itself, so the difference of two charges' printed slopes needn't be a level's. The values hold only for the printed form and its copies under the host's symmetry. Any form on an unlike site or along an unlike bond (basal instead of along c, or the reverse) wasn't strained, though it can lie close in energy and have slopes of the other sign.", "notes": ["By the search it can also take the charge -2 and -1, at which it wasn't strained.", "The series has no value for the charge +1 at any strain, since its run didn't finish.", "The series has no value for the charge 0 at any strain, since its run didn't finish."], "host_crystal": {"space_group": "P6_3mc", "a_b_c_Å": {"HSE06": [3.105, 3.105, 4.968], "DD-r²SCAN": [3.094, 3.094, 4.951], "r²SCAN": [3.107, 3.107, 4.979]}, "volume_per_atom_Å3": {"HSE06": 10.37, "DD-r²SCAN": 10.26, "r²SCAN": 10.41}, "bulk_modulus_GPa": {"HSE06": 212, "DD-r²SCAN": 220, "r²SCAN": 210}, "elastic_constants_in_HSE06_GPa": {"C11": 406, "C12": 140, "C13": 110, "C33": 381, "C44": 123, "C66": 133}, "band_gap_eV": {"HSE06": 5.62, "DD-r²SCAN": 6.79, "r²SCAN": 4.91}, "gap_under_pressure_meV_per_GPa": {"HSE06": 43.7, "DD-r²SCAN": 43.8, "r²SCAN": 42.1, "G₀W₀": 47.5}, "dipole_to_add_per_unit_charge_for_the_conduction_band_in_HSE06_eV": [12.2, 12.2, 4.4, 0.0, 0.0, 0.0]}, "states": [{"charge": 2, "net_spin_μB": 2, "structure_in_HSE06": {"point_group_within_0.04_Å": "3m", "in_words": "One Tc has 4 N at 1.89 to 1.94 Å, and lies on a site of Al, which in the perfect crystal has 4 neighbours at a mean 1.89 Å. The largest moments, in μB, are 1.42 on Tc and 0.10 on N.", "nearest_atoms_Å": ["Tc 0.00 0.00 0.00", "N 0.00 -1.83 -0.49", "N 1.58 0.91 -0.49", "N -1.58 0.91 -0.49", "N 0.00 0.00 1.94"]}, "Bader_charges_and_volumes_in_HSE06": "Tc +1.84 e and 11.8 Å³; the perfect host's Al +2.48 e and 3.7 Å³; the perfect host's N -2.48 e and 17.0 Å³", "elastic_dipole_eV": {"HSE06": [0.9, 0.9, 14.2, 0.0, 0.0, 0.0], "DD-r²SCAN": [1.1, 1.1, 14.6, 0.0, 0.0, 0.0], "r²SCAN": [1.4, 1.4, 15.1, 0.0, 0.0, 0.0]}, "relaxation_volume_Å3": {"HSE06": 4.5, "DD-r²SCAN": 4.5, "r²SCAN": 5.0}, "relaxation_volume_with_the_Fermi_level_at_the_conduction_band_Å3": {"HSE06": 18.4, "DD-r²SCAN": 18.5, "r²SCAN": 18.5}, "slopes_of_the_formation_energy": {"meV_per_%_of_biaxial_strain": {"(0 0 1)": {"HSE06": 64, "DD-r²SCAN": 61, "r²SCAN": 54}}, "meV_per_%_of_strain_under_uniaxial_stress": {"[1 0 0], [1 1 0], [0 1 0]": {"HSE06": 23, "DD-r²SCAN": 22, "r²SCAN": 19}}}}, {"charge": 1, "net_spin_μB": 1, "structure_in_HSE06": {"point_group_within_0.04_Å": "m", "in_words": "One Tc has 4 N at 1.89 to 2.07 Å, and lies 0.24 Å from a site of Al, which in the perfect crystal has 4 neighbours at a mean 1.89 Å. The largest moments, in μB, are 0.76 on Tc.", "nearest_atoms_Å": ["Tc 0.00 0.00 0.00", "N -1.60 0.93 -0.38", "N 0.07 -1.91 -0.38", "N 1.69 0.90 -0.38", "N 0.05 -0.02 2.07"]}, "Bader_charges_and_volumes_in_HSE06": "Tc +1.58 e and 12.7 Å³", "elastic_dipole_eV": {"HSE06": [4.5, 3.7, 6.5, 0.0, 0.0, -0.7], "DD-r²SCAN": [5.0, 4.1, 6.8, 0.0, 0.0, -0.7], "r²SCAN": [4.9, 4.1, 7.1, 0.0, 0.0, -0.7]}, "relaxation_volume_Å3": {"HSE06": 3.8, "DD-r²SCAN": 3.9, "r²SCAN": 4.2}, "relaxation_volume_with_the_Fermi_level_at_the_conduction_band_Å3": {"HSE06": 10.8, "DD-r²SCAN": 10.9, "r²SCAN": 10.9}, "slopes_of_the_formation_energy": {"meV_per_%_of_biaxial_strain": {"(0 0 1)": {"HSE06": -45, "DD-r²SCAN": -53, "r²SCAN": -50}}, "meV_per_%_of_strain_under_uniaxial_stress": {"[1 0 0], [0 1 0]": {"HSE06": -21, "DD-r²SCAN": -24, "r²SCAN": -23}, "[1 1 0]": {"HSE06": -6, "DD-r²SCAN": -8, "r²SCAN": -7}}}}, {"charge": 0, "net_spin_μB": 0, "structure_in_HSE06": {"point_group_within_0.1_Å": "3m", "in_words": "One Tc has 3 N at 1.99 Å, 1 N at 2.19 Å and 3 Al at 2.85 Å, and lies 0.34 Å from a site of Al, which in the perfect crystal has 4 neighbours at a mean 1.89 Å.", "nearest_atoms_Å": ["Tc 0.00 0.00 0.00", "N 1.70 -0.98 -0.29", "N -1.70 -0.98 -0.29", "N 0.00 1.97 -0.29", "N 0.00 0.00 2.19", "Al 1.60 -0.92 -2.17", "Al -1.60 -0.92 -2.17", "Al 0.00 1.85 -2.17"]}, "Bader_charges_and_volumes_in_HSE06": "Tc +1.25 e and 14.0 Å³", "elastic_dipole_eV": {"HSE06": [8.2, 8.2, 0.8, 0.0, 0.0, 0.0], "DD-r²SCAN": [9.4, 9.4, 1.1, 0.0, 0.0, 0.0], "r²SCAN": [8.2, 8.2, 1.3, 0.0, 0.0, 0.0]}, "relaxation_volume_Å3": {"HSE06": 4.1, "DD-r²SCAN": 4.5, "r²SCAN": 4.3}, "slopes_of_the_formation_energy": {"meV_per_%_of_biaxial_strain": {"(0 0 1)": {"HSE06": -159, "DD-r²SCAN": -182, "r²SCAN": -156}}, "meV_per_%_of_strain_under_uniaxial_stress": {"[1 0 0], [1 1 0], [0 1 0]": {"HSE06": -56, "DD-r²SCAN": -65, "r²SCAN": -56}}}}], "levels": [{"transition": "(+2/+1)", "above_the_valence_band_eV": {"HSE06": 1.84, "DD-r²SCAN": 2.36, "r²SCAN": 1.5}, "growth_of_its_distance_from_the_valence_band_meV_per_GPa": {"HSE06": -4, "DD-r²SCAN": -4, "r²SCAN": -5}, "growth_of_its_distance_from_the_conduction_band_meV_per_GPa": {"HSE06": 48, "DD-r²SCAN": 47, "r²SCAN": 47}}, {"transition": "(+1/0)", "above_the_valence_band_eV": {"HSE06": 2.83, "DD-r²SCAN": 3.36, "r²SCAN": 2.4}, "growth_of_its_distance_from_the_valence_band_meV_per_GPa": {"HSE06": 2, "DD-r²SCAN": 4, "r²SCAN": 0}, "growth_of_its_distance_from_the_conduction_band_meV_per_GPa": {"HSE06": 42, "DD-r²SCAN": 40, "r²SCAN": 42}}], "agreement_of_the_methods": "Each of the defect's volumes and slopes has 3 methods. Of the 14 that aren't close to zero, they agree on every sign, and their range is a median 12% of the largest size. They differ on the order of the charges' volumes.", "series_in_HSE06": {"hydrostatic_pressure": {"volume_change_%": [-1.5, 0.0, 1.5], "pressure_GPa": [3.27, 0.0, -3.08], "band_gap_eV": [5.761, 5.623, 5.485], "charge_+2": {"change_in_formation_energy_meV": [89, 0, -87], "the_same_at_the_conduction_band_meV": [366, 0, -362], "mean_distance_from_Tc_to_its_4_nearest_N_Å": [1.9, 1.904, 1.909]}, "charge_+1": {"change_in_formation_energy_meV": [null, 0, null], "the_same_at_the_conduction_band_meV": [null, 0, null], "mean_distance_from_Tc_to_its_4_nearest_N_Å": [null, 1.969, null]}, "charge_0": {"change_in_formation_energy_meV": [null, 0, null], "mean_distance_from_Tc_to_its_4_nearest_N_Å": [null, 2.038, null]}, "(+2/+1)_above_the_valence_band_eV": [null, 1.84, null], "(+1/0)_above_the_valence_band_eV": [null, 2.829, null]}, "biaxial_strain_on_(0 0 1)": {"strain_%": [-2.0, -1.0, 0.0, 1.0, 2.0], "stress_GPa": [-10.51, -5.05, 0.0, 4.65, 8.92], "volume_change_per_unit_strain": 1.42, "band_gap_eV": [6.014, 5.84, 5.623, 5.405, 5.189], "rise_of_the_valence_top_beyond_its_mean_slope_meV": [28, -2, 0, -4, -15], "charge_+2": {"change_in_formation_energy_meV": [-90, -73, 0, 52, 84], "the_same_at_the_conduction_band_meV": [693, 362, 0, -384, -783], "mean_distance_from_Tc_to_its_4_nearest_N_Å": [1.891, 1.897, 1.904, 1.911, 1.918]}, "charge_+1": {"change_in_formation_energy_meV": [null, null, 0, null, null], "the_same_at_the_conduction_band_meV": [null, null, 0, null, null], "mean_distance_from_Tc_to_its_4_nearest_N_Å": [null, null, 1.969, null, null]}, "charge_0": {"change_in_formation_energy_meV": [null, null, 0, null, null], "mean_distance_from_Tc_to_its_4_nearest_N_Å": [null, null, 2.038, null, null]}, "(+2/+1)_above_the_valence_band_eV": [null, null, 1.84, null, null], "(+1/0)_above_the_valence_band_eV": [null, null, 2.829, null, null]}, "uniaxial_stress_along_[1 0 0]_unless_another_is_named": {"strain_%": [-1.0, 0.0, 1.0], "stress_GPa": [-3.53, 0.0, 3.35], "volume_change_per_unit_strain": 0.51, "band_gap_eV": [5.698, 5.623, 5.544], "charge_+2": {"change_in_formation_energy_meV": [-25, 0, 19], "the_same_at_the_conduction_band_meV": [126, 0, -138], "mean_distance_from_Tc_to_its_4_nearest_N_Å": [1.902, 1.904, 1.907]}, "charge_+1": {"change_in_formation_energy_meV": [null, 0, null], "the_same_at_the_conduction_band_meV": [null, 0, null], "mean_distance_from_Tc_to_its_4_nearest_N_Å": [null, 1.969, null]}, "charge_0": {"change_in_formation_energy_meV": [null, 0, null], "mean_distance_from_Tc_to_its_4_nearest_N_Å": [null, 2.038, null]}, "(+2/+1)_above_the_valence_band_eV": [null, 1.84, null], "(+1/0)_above_the_valence_band_eV": [null, 2.829, null]}}, "run_times": ["HSE06 relaxation and search for lower states of the perfect supercell, in the DFT code (300 atoms): 30 s on one H100.", "HSE06 relaxation and search for lower states, in the DFT code, 3 runs (300 atoms): 29 to 66 s each on one H200.", "HSE06 relaxations and searches for lower states under strain of the perfect supercell, in the DFT code, 4 runs (300 atoms): 50 to 97 s each on one H200.", "HSE06 relaxations and searches for lower states under strain, in the DFT code (300 atoms): 6,394 s on 16 vCPUs (AMD EPYC).", "DD-r²SCAN relaxation and search for lower states of the perfect supercell, in the DFT code (300 atoms): 43 s on one H200.", "DD-r²SCAN relaxation and search for lower states, in the DFT code, 3 runs (300 atoms): 44 to 264 s each on one H100.", "r²SCAN relaxation and search for lower states of the perfect supercell, in the DFT code (300 atoms): 66 s on 16 vCPUs (AMD EPYC).", "r²SCAN relaxation and search for lower states, in the DFT code, 3 runs (300 atoms): 305 to 1,235 s each on 16 vCPUs (Intel Xeon)."]}